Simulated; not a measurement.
{"film": "amorphous Ga–Zn oxide (Ga:Zn = 2:1)", "defect": "an added O₂ molecule", "series": "O₂ molecules in amorphous Ga–Zn oxide (Ga:Zn = 2:1), from site to site", "method": "Plane-wave PAW DFT in our DFT code, at the one k-point (¼, ¼, ¼) and at the film's own fixed lattice. r²SCAN found the structures, with the middle of a smooth cutoff at 330 eV in the searches and then at 540 eV. HSE06, DD-PBE0 and HISS are single points at those structures, at 510 eV. DD-PBE0 has 1/ε∞ = 0.313 of exact exchange, by the film's calculated ε∞, and HISS is a double range-separated hybrid. An even number of electrons was relaxed without spin, and then tested for a lower magnetic state in r²SCAN, but not in the hybrids. \"HSE06, relaxed\" is no single point, but has each structure converged again in HSE06. At each charge DFT relaxed starting structures about the site. Where a first round of those gave a form of the wanted sort, with an even number of electrons, a learned potential proposed more. The lowest form of that sort was taken, which needn't be the lowest in the cell. Where hops were searched, it then settled, step by step, into any lower minimum that it reaches with its charge kept, either over less than 0.2 eV or, if that minimum is no hop away, by a way no higher than its lowest hop. The film wasn't annealed about it. The two added O stay bonded: as a molecule at 0, a superoxide at −1 and a peroxide at −2. Unlike other even forms, the molecule was relaxed with spin, as a triplet, and has to keep at least 1.4 of its spin of 2 on its own atoms. Two separate added O may lie lower, and so may the charge −4, as two oxide ions. The first starts lay within about 3.5 Å of the chosen O, and were followed wherever they relaxed to. No dispersion correction was added, which would lower a molecule's energy in the film. Its turning and rattling are treated as harmonic vibrations, which is crude in a wide void. A hop moves the defect by over 1.5 Å, or changes which anions are bonded to each other. It keeps its charge all the way, and in r²SCAN has a barrier back of at least 0.15 eV. Ways on which the charge leaves for a band weren't aimed at, and don't count. A hop may only cross the void that it's in, and leaving that can take several times as much, so the lowest doesn't show how mobile it is. It starts beside its cell's widest void, so the barriers to leaving that are probably higher than those between narrower places. Only the triplet's moves to other voids were aimed at, and at most sites only to those in which the molecule has at least 1.6 of its spin. That shuts out narrow voids, and any where it shares its spin with the film's O. A way counts if it keeps 1.4 at every minimum, though it may have less at a saddle. Splitting, or bonding to the film's O as a singlet, may be easier. A hop's barrier is r²SCAN's highest saddle over the start, with no zero-point energy or correction for images. Where it has several, those within 0.1 eV of that one were tested too, and some lower ones, as where its prefactor is large. Its rate adds the waiting time over any of them that lengthens the wait by a quarter or more in some method. An untested one may still be the slowest. A rate is along that one way, and counts no time in any minimum but the start. A hop's end may fall further. A single hop may be undone, so these aren't the activation energies of diffusion. Climbing-image nudged elastic bands (NEBs) ran towards the likeliest neighbouring minima. A saddle was sought at each hump, and any that converged was relaxed down both sides, until saddles, or NEBs with no hump, joined the two ends, or a few rounds had run. The lowest hops found are given, with each sort of end in turn. Rates are from harmonic transition-state theory with quantum modes and no thermal expansion, times Skodje and Truhlar's tunnelling factor for a parabolic barrier. A prefactor is one saddle's rate divided by exp(−barrier/kT), so it includes the zero-point energy, which the barrier leaves out. Every method's rate has r²SCAN's prefactor, in which any other mode within 15 cm⁻¹ of zero counts as 15. The modes are the whole cell's, at the lower cutoff. Structures and charges are r²SCAN's. A way that was still unjoined after a few rounds of NEBs was dropped, unless those put it under every joined hop, in which case more were run. In, Ga and Zn count as bonded to O, F or N within 2.65, 2.35 and 2.5 Å, and to Cl within 0.35 more. Two anions are bonded within 2.1 Å, or 2.3 with Cl. A metal's count of O leaves out an added O₂. Its bond to O is broken or made if it passes that length by 0.15 Å on both sides.", "film's_making": "The film is modelled by 8 cubic, periodic and stoichiometric cells of 168 atoms, with no surface and no hydrogen of their own. A learned potential cooled each from a melt, at 10 K/ps from 1,900 to 700 K, at no pressure. r²SCAN relaxed the cells to zero pressure, though a cube keeps a shear stress of about 1 GPa, and aged them: it put a vacancy (neutral, and +2) or a proton at each O, or a hydride beside each metal atom, relaxed, undid that and relaxed again, and kept any form that was over 0.04 eV lower with no O–O or metal–metal bond. A wider search can still find lower ones. A sputtered or ALD film isn't made so, and its structure may differ.", "known_errors": "At 14 sites of seven such defects in two compositions, r²SCAN's search was repeated with about twice the starts and paths. Two, of F and Cl in an O's place, found lower starts and hadn't ended. Of the others' 14 lowest barriers, eight stayed within 0.05 eV, and six fell, by 3 to 23%, so a lower hop is often missed. Converged again in cells four times as large, in r²SCAN at the lower cutoff, 13 barriers moved by 0.06 eV (root mean square; 4% of their mean), and one of them by about 20%. Another, which moves 26 atoms, didn't converge there. At the same structures, 94 r²SCAN barriers, none of them O₂'s, differed in VASP by 0.05 eV (root mean square; 4% of their mean), and the oxide ion's by 9%. Against the RPA at the same structures, 131 barriers of F, Cl, N₂ and the oxide ion differed by 8% in r²SCAN, 4% in HSE06, 5% in DD-PBE0 and 14% in HISS (root mean squares, over their mean of 1.3 eV). These defects' prefactors weren't tested, and nor was the harmonic approximation.", "lab_check": "We know of no measured barrier or rate that is surely this defect's, so these values are unchecked.", "cell": {"atoms": "Ga48 Zn24 O96", "side_Å": 12.79, "film's_density_g/cm³": 5.08}, "site": "cell 5, site 141, an O that was chosen beside its cell's widest void", "charges": [{"charge": "0", "start": {"it_is": "a triplet O₂ molecule", "bonds": ["O–O at 1.206 Å"], "its_anions": [{"atom": "O", "its_metals_(and_how_many_O_each_has)": "none", "Bader_charge_e": -0.05, "spin": 0.94}, {"atom": "O", "its_metals_(and_how_many_O_each_has)": "none", "Bader_charge_e": -0.01, "spin": 0.97}]}, "other_charges'_lowest_forms,_with_electrons_at_the_conduction_edge": {"−1": {"away_Å": 1.0, "over_this_start,_with_that_move_but_no_barrier_eV": {"r²SCAN": -0.29, "HSE06": -0.53, "DD-PBE0": -1.1, "HISS": -1.04, "HSE06, relaxed": -0.54}}, "−2": {"away_Å": 5.6, "over_this_start,_with_that_move_but_no_barrier_eV": {"r²SCAN": -0.82, "HSE06": -1.22, "DD-PBE0": -2.36, "HISS": -2.14, "HSE06, relaxed": -1.26}}}, "search": "12 relaxations at neighbouring places, 7 NEBs and 4 saddles, some of which may be the same", "hops": [{"hop": "O₂ moves to another place", "its_move_Å": 5.29, "saddles_on_the_way": 1, "film's_change": {"furthest_move": "O by 5.39 Å", "move_over_0.5_Å": "3 O", "bonds_broken": "1 Ga–O and 1 Zn–O", "bonds_made": "1 Zn–O"}, "saddle": {"its_unstable_mode_moves_most": "O", "bonds": ["O–O at 1.223 Å"], "its_anions": [{"atom": "O", "its_metals_(and_how_many_O_each_has)": "none", "Bader_charge_e": -0.11, "spin": 0.87}, {"atom": "O", "its_metals_(and_how_many_O_each_has)": "Zn at 2.16 Å (3 O)", "Bader_charge_e": -0.08, "spin": 0.84}], "moving_O's_metals": "Zn at 2.16 Å (3 O)", "atoms_within_3.5_Å_of_the_moving_O_xyz": "O 0.00 0.00 0.00; O 0.14 1.17 -0.34; Zn -0.88 -0.65 -1.86; O 2.49 0.12 -0.77; O -2.43 -0.67 -0.68; O 1.47 0.48 2.12; O -1.55 -0.66 2.11; Zn -0.40 0.95 2.51; Ga 2.49 1.10 0.74; O -0.99 2.46 1.40; O -0.35 -2.41 -1.75; O -0.92 1.07 -2.71; Ga -2.93 -0.09 1.01"}, "end": {"it_is": "a triplet O₂ molecule", "bonds": ["O–O at 1.220 Å"], "its_anions": [{"atom": "O", "its_metals_(and_how_many_O_each_has)": "Zn at 2.38 Å (4 O)", "Bader_charge_e": -0.06, "spin": 0.87}, {"atom": "O", "its_metals_(and_how_many_O_each_has)": "Ga at 2.33 Å (4 O)", "Bader_charge_e": -0.17, "spin": 0.79}]}, "end_over_the_start_eV": {"r²SCAN": 1.51, "HSE06": 1.77, "DD-PBE0": 1.77, "HISS": 1.77, "HSE06, relaxed": 1.73}, "barrier_eV": {"r²SCAN": 2.6, "HSE06": 2.84, "DD-PBE0": 2.83, "HISS": 2.84, "HSE06, relaxed": 2.83}, "barrier's_range_across_methods": {"eV": 0.24, "percent_of_their_mean": 9}, "notes": ["It has no rates, as the start or the saddle has another imaginary mode, or the saddle none."]}], "barriers_of_the_other_hops_that_were_found,_in_r²SCAN_at_the_lower_cutoff_eV": [3.16], "notes": ["In r²SCAN, HSE06, DD-PBE0, HISS and relaxed HSE06, another charge's lowest form lies under the top of every hop that was found, so it may sooner change its charge in a film that has free electrons. Doing so in place may take more."]}], "note_on_the_runs": "A run of rough relaxations has up to four, with the time of all and the steps of the longest.", "run_times": ["rough r²SCAN relaxations of a search, in our DFT code, 3 runs (170 atoms): 953 to 1,560 s each on 8 vCPUs (AMD EPYC, Intel Xeon).", "rough r²SCAN bands, with their saddles and descents, in our DFT code, 8 runs (170 atoms): 154 to 5,014 s each on 8 vCPUs (AMD EPYC, Intel Xeon).", "r²SCAN saddle search and single point, in our DFT code (170 atoms): 421 s on 16 vCPUs (AMD EPYC).", "single points in HSE06, DD-PBE0, HISS, with the search for lower states, in our DFT code, 2 runs (170 atoms): 189 to 239 s each on one H100.", "HSE06 saddle search and single point, in our DFT code (170 atoms): 135 s on one H100.", "r²SCAN relaxation and single point, in our DFT code (170 atoms): 396 s on 16 vCPUs (AMD EPYC).", "HSE06 relaxation and single point, in our DFT code (170 atoms): 75 s on one H100.", "the whole cell's rough r²SCAN force constants, by finite differences, in our DFT code, 2 runs (170 atoms): 286 to 352 s each on one H100."]}